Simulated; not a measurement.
{"film": "amorphous In–Ga–Zn oxide (In:Ga:Zn = 1:2:1)", "defect": "an oxygen vacancy", "series": "Oxygen vacancies in amorphous In–Ga–Zn oxide (In:Ga:Zn = 1:2:1), from site to site", "method": "Plane-wave PAW DFT in our DFT code, at the one k-point (¼, ¼, ¼) and at the film's own fixed lattice. r²SCAN found the structures, with the middle of a smooth cutoff at 330 eV in the searches and then at 540 eV. HSE06, DD-PBE0 and HISS are single points at those structures, at 510 eV. DD-PBE0 has 1/ε∞ = 0.287 of exact exchange, by the film's calculated ε∞, and HISS is a double range-separated hybrid. An even number of electrons was relaxed without spin, and then tested for a lower magnetic state in r²SCAN, but in the hybrids only at saddles with a narrow gap. \"HSE06, relaxed\" is no single point, but has each structure converged again in HSE06. At each charge DFT relaxed starting structures about the site, and for a full shell that stayed there a learned potential proposed more. The lowest form at the site was taken, which needn't be the lowest in the cell. Where hops were searched, it then settled, step by step, into any lower minimum that it reaches with its electrons kept, either over less than 0.2 eV or, if that minimum is no hop away, by a way no higher than its lowest hop. Values are for the settled form unless they say otherwise. A vacancy lies at that O site of the perfect film which is left over when all O are matched to those by the least movement, so it can move while trapped electrons stay on some of the same metals. An ionised one often settles at another site, and its main level then includes that move. Annealing, which wasn't done, would let an ionised one find lower sites and the glass close up further about it, and so raise its levels. A hop moves an O or H by over 1.5 Å to another site, or changes what an H is bonded to. It keeps any trapped electrons at every minimum and saddle on its way, and in r²SCAN has a barrier back of at least 0.15 eV. Its barrier is r²SCAN's highest saddle over the start, with no zero-point energy or correction for images. Where it has several, those within 0.1 eV of that one were tested too, and some lower ones, as where its prefactor is large. Its rate adds the waiting time over any of them that lengthens the wait by a quarter or more in some method. An untested one may still be the slowest. A rate is along that one way, and counts no time in any minimum but the start. A hop's end may fall further. A single hop may be undone, so these aren't the activation energies of diffusion. Climbing-image nudged elastic bands (NEBs) ran towards the likeliest neighbouring minima. A saddle was sought at each hump, and any that converged was relaxed down both sides, until saddles, or NEBs with no hump, joined the two ends, or a few rounds had run. The lowest hops found are given, with each sort of end in turn. Rates are from harmonic transition-state theory with quantum modes and no thermal expansion, times Skodje and Truhlar's tunnelling factor for a parabolic barrier. A prefactor is one saddle's rate divided by exp(−barrier/kT), so it includes the zero-point energy, which the barrier leaves out. Every method's rate has r²SCAN's prefactor, in which any other mode within 15 cm⁻¹ of zero counts as 15. The modes are the whole cell's, at the lower cutoff. Structures and charges are r²SCAN's. In, Ga and Zn count as bonded to O within 2.65, 2.35 and 2.5 Å, and to H within 2.45, 2.2 and 2.25. A bond to O is broken or made if it passes that by 0.15 Å on both sides. Coordinates are in Å from the O, the vacant site, the H or the middle of two H.", "film's_making": "The film is modelled by 8 cubic, periodic and stoichiometric cells of 171 atoms, with no surface and no hydrogen of their own. A learned potential cooled each from a melt, at 10 K/ps from 1,900 to 700 K, at no pressure. r²SCAN relaxed the cells to zero pressure, though a cube keeps a shear stress of about 1 GPa, and aged them: it put a vacancy (neutral, and +2) or a proton at each O, or a hydride beside each metal atom, relaxed, undid that and relaxed again, and kept any form that was over 0.04 eV lower with no O–O or metal–metal bond. A wider search can still find lower ones. A sputtered or ALD film isn't made so, and its structure may differ.", "known_errors": "At 34 sites r²SCAN's search was repeated with twice the effort and another seed. Of their 50 lowest barriers, 37 stayed within 0.05 eV. The rest moved by a median of 24%, and three several-fold, mostly as the defect began in another form. At the full cutoff and with opposite finite differences, 12 hops' r²SCAN prefactors moved by 0.08 of a decade (root mean square; 20%), but the harmonic approximation itself wasn't tested. Converged again in cells eight times as large, in r²SCAN at the lower cutoff, 61 barriers moved by 0.10 eV (root mean square; 12% of their mean), and most where the defect rearranges the film widely. Nine more had saddles whose filled level lay over r²SCAN's conduction edge or within 0.3 eV of it, and at least four of those ionised. Even with their electrons kept at the defect, the nine fell by 25% on average (17% in HSE06 at those structures), and two by over 75%. At the same structures, 31 r²SCAN barriers differed in VASP by 0.05 eV (root mean square; 6%). Against the RPA at the same structures, 36 barriers of defects with H were on average 12% lower in r²SCAN, and 7 to 8% in HSE06 and DD-PBE0, while HISS's scattered by 12%. For 24 of bare vacancies, the root mean square difference was 5% in HSE06 and DD-PBE0, 10% in r²SCAN and 14% in HISS. ", "lab_check": "We found no measured barrier or rate that is known to be this defect's, so these values are unchecked. Models of films' anneals and transistors' drift that were built on like calculations have missed their tests against measurements.", "cell": {"atoms": "In18 Ga36 Zn18 O99", "side_Å": 13.03, "film's_density_g/cm³": 5.66}, "site": "cell 5, site 157 (In2GaZn), an O that was chosen at random, apart from its cell's others", "charges": [{"charge": "+2", "start": {"vacant_O_site_in_the_perfect_film": {"its_metals_(and_how_many_O_each_has)": "Zn at 1.99 Å (4 O), In at 2.16 Å (6 O), Ga at 2.18 Å (5 O), In at 2.23 Å (6 O)", "Bader_charge_e": -1.33, "electron's_potential_energy_over_the_mean_at_O_eV": 0.48}}, "search": "13 relaxations at neighbouring places, 19 NEBs and 19 saddles", "hops": [{"hop": "the vacancy moves", "saddles_on_the_way": 2, "film's_change": {"furthest_move": "O by 2.56 Å", "move_over_0.5_Å": "3 O, 2 In and 2 Zn", "bonds_broken": "2 In–O, 2 Ga–O and 1 Zn–O", "bonds_made": "4 In–O, 1 Ga–O and 1 Zn–O"}, "saddle": {"its_unstable_mode_moves_most": "O", "moving_O's_metals": "Ga at 1.86 Å (5 O), Zn at 1.90 Å (3 O), Ga at 2.27 Å (5 O)", "atoms_within_3.5_Å_of_the_moving_O_xyz": "O 0.00 0.00 0.00; Ga -0.91 -0.93 1.32; Zn 1.78 -0.36 -0.58; Ga -0.95 1.58 -1.32; Ga 0.09 2.02 1.52; O -0.23 0.56 2.53; O -0.24 2.72 -0.10; O -0.20 0.56 -2.68; O -0.53 -2.74 0.82; O -2.52 0.57 -1.53; O 2.23 -2.16 0.08; Ga 0.74 -3.18 -0.37; O 2.71 0.86 -1.71; O -2.66 -1.52 1.34", "imaginary_wavenumber_cm⁻¹": 72}, "end": {"metals_about_the_emptied_site": "InGa2Zn"}, "end_over_the_start_eV": {"r²SCAN": -1.11, "HSE06": -1.09, "DD-PBE0": -1.08, "HISS": -1.05, "HSE06, relaxed": -1.11}, "barrier_eV": {"r²SCAN": 0.46, "HSE06": 0.45, "DD-PBE0": 0.46, "HISS": 0.48, "HSE06, relaxed": 0.44}, "barrier's_range_across_methods": {"eV": 0.04, "percent_of_their_mean": 8}, "repeats": [{"method": "Exact exchange with RPA correlation in our DFT code, on r²SCAN's orbitals, with a screening cutoff of 200 eV and at the same k-point and structures. The program warns of so coarse a mesh, but in one InGaZnO₄ cell a 2×2×2 one moved a level and two barriers by under 0.01 eV (about 1% of a barrier).", "barrier_eV": 0.49}], "zero-point_change_eV": 0.0, "rates": {"100 °C": {"prefactor_THz": 0.98, "log10_of_the_rate_per_second": {"r²SCAN": 5.7, "HSE06": 5.9, "DD-PBE0": 5.7, "HISS": 5.5, "HSE06, relaxed": 6.0}, "range_in_decades": 0.5}, "250 °C": {"prefactor_THz": 0.96, "log10_of_the_rate_per_second": {"r²SCAN": 7.5, "HSE06": 7.6, "DD-PBE0": 7.5, "HISS": 7.3, "HSE06, relaxed": 7.7}, "range_in_decades": 0.4}, "400 °C": {"prefactor_THz": 0.96, "log10_of_the_rate_per_second": {"r²SCAN": 8.5, "HSE06": 8.6, "DD-PBE0": 8.5, "HISS": 8.4, "HSE06, relaxed": 8.7}, "range_in_decades": 0.3}}}, {"hop": "the vacancy moves", "saddles_on_the_way": 1, "film's_change": {"furthest_move": "O by 2.77 Å", "move_over_0.5_Å": "2 O and 1 Zn", "bonds_broken": "1 In–O and 2 Zn–O", "bonds_made": "1 In–O and 2 Zn–O"}, "saddle": {"its_unstable_mode_moves_most": "Zn", "moving_O's_metals": "In at 2.07 Å (5 O), Zn at 2.19 Å (4 O), In at 2.20 Å (5 O), Zn at 2.36 Å (4 O)", "atoms_within_3.5_Å_of_the_moving_O_xyz": "O 0.00 0.00 0.00; In -0.03 -0.90 1.87; Zn -2.13 0.51 -0.04; In 1.73 -0.43 -1.29; Zn 0.06 2.18 0.89; O -0.29 1.12 2.46; O 0.24 0.19 -2.72; O -1.82 2.34 0.51; O 1.56 -2.46 -0.91; O -2.58 0.47 -1.89; O 0.08 -2.95 1.32; In -0.41 -3.14 -0.81; O 1.92 2.63 0.50; Ga -1.44 -0.58 -2.94", "imaginary_wavenumber_cm⁻¹": 72}, "end": {"metals_about_the_emptied_site": "In2Zn"}, "end_over_the_start_eV": {"r²SCAN": 0.01, "HSE06": 0.06, "DD-PBE0": 0.08, "HISS": 0.17, "HSE06, relaxed": 0.06}, "barrier_eV": {"r²SCAN": 0.69, "HSE06": 0.77, "DD-PBE0": 0.8, "HISS": 0.9, "HSE06, relaxed": 0.76}, "barrier's_range_across_methods": {"eV": 0.21, "percent_of_their_mean": 27}, "zero-point_change_eV": -0.04, "rates": {"100 °C": {"prefactor_THz": 77.0, "log10_of_the_rate_per_second": {"r²SCAN": 4.6, "HSE06": 3.5, "DD-PBE0": 3.1, "HISS": 1.7, "HSE06, relaxed": 3.6}, "range_in_decades": 2.9}, "250 °C": {"prefactor_THz": 69.0, "log10_of_the_rate_per_second": {"r²SCAN": 7.2, "HSE06": 6.4, "DD-PBE0": 6.1, "HISS": 5.1, "HSE06, relaxed": 6.5}, "range_in_decades": 2.1}, "400 °C": {"prefactor_THz": 65.0, "log10_of_the_rate_per_second": {"r²SCAN": 8.7, "HSE06": 8.1, "DD-PBE0": 7.8, "HISS": 7.1, "HSE06, relaxed": 8.1}, "range_in_decades": 1.6}}}, {"hop": "the vacancy moves", "saddles_on_the_way": 1, "film's_change": {"furthest_move": "O by 2.22 Å", "move_over_0.5_Å": "9 O, 3 Ga, 2 In and 4 Zn", "bonds_broken": "2 In–O, 3 Ga–O and 6 Zn–O", "bonds_made": "2 In–O, 1 Ga–O and 3 Zn–O"}, "saddle": {"its_unstable_mode_moves_most": "O", "moving_O's_metals": "Zn at 1.95 Å (4 O), Zn at 1.98 Å (4 O), In at 1.99 Å (5 O)", "atoms_within_3.5_Å_of_the_moving_O_xyz": "O 0.00 0.00 0.00; Zn 0.62 1.76 -0.55; Zn -1.52 -0.01 -1.27; In 0.91 -1.75 0.21; O -1.31 1.90 -0.90; Ga 1.56 0.57 2.10; O 1.11 2.21 1.37; O -0.74 -2.21 1.61; O 2.63 -1.05 -0.76; Zn -2.33 1.84 0.81; O 1.95 -1.40 2.06; O -2.96 -1.04 -0.49; O -2.52 0.07 1.94; Ga -2.50 -1.75 1.17; O 2.50 2.00 -1.11", "imaginary_wavenumber_cm⁻¹": 78}, "end": {"metals_about_the_emptied_site": "Ga2Zn2"}, "end_over_the_start_eV": {"r²SCAN": 0.32, "HSE06": 0.39, "DD-PBE0": 0.45, "HISS": 0.59, "HSE06, relaxed": 0.37}, "barrier_eV": {"r²SCAN": 0.73, "HSE06": 0.75, "DD-PBE0": 0.8, "HISS": 0.91, "HSE06, relaxed": 0.75}, "barrier's_range_across_methods": {"eV": 0.18, "percent_of_their_mean": 23}, "zero-point_change_eV": -0.05, "rates": {"100 °C": {"prefactor_THz": 12.0, "log10_of_the_rate_per_second": {"r²SCAN": 3.2, "HSE06": 3.0, "DD-PBE0": 2.3, "HISS": 0.8, "HSE06, relaxed": 3.0}, "range_in_decades": 2.5}, "250 °C": {"prefactor_THz": 9.4, "log10_of_the_rate_per_second": {"r²SCAN": 5.9, "HSE06": 5.8, "DD-PBE0": 5.3, "HISS": 4.2, "HSE06, relaxed": 5.8}, "range_in_decades": 1.8}, "400 °C": {"prefactor_THz": 8.4, "log10_of_the_rate_per_second": {"r²SCAN": 7.5, "HSE06": 7.3, "DD-PBE0": 6.9, "HISS": 6.1, "HSE06, relaxed": 7.3}, "range_in_decades": 1.4}}}]}, {"charge": "0", "start": {"vacant_O_site_in_the_perfect_film": {"its_metals_(and_how_many_O_each_has)": "Zn at 1.99 Å (4 O), In at 2.16 Å (6 O), Ga at 2.18 Å (5 O), In at 2.23 Å (6 O)", "Bader_charge_e": -1.33, "electron's_potential_energy_over_the_mean_at_O_eV": 0.48}, "trapped_electrons": {"of_the_highest_filled_level": "Zn with 3 O has 20% (and gains 0.41 e), In with 5 O has 18% (and gains 0.59 e), In with 5 O has 6% (and gains 0.16 e)", "closest_of_those_metals": "Zn–In at 2.66 Å, against 3.13 in the perfect film"}}, "search": "14 relaxations at neighbouring places, 10 NEBs and 10 saddles", "ionising": "It can give electrons to the conduction band. In r²SCAN the lowest such way found has its top 1.22 eV over the start. That is only an upper bound, and has no rate, since the band lies well over its true edge at this k-point. That way is lower than any hop that was found at this charge, so in r²SCAN it would probably ionise first.", "hops": [{"hop": "the vacancy moves", "saddles_on_the_way": 1, "film's_change": {"furthest_move": "O by 2.56 Å", "move_over_0.5_Å": "1 O and 2 In", "bonds_broken": "3 In–O", "bonds_made": "1 In–O and 2 Zn–O"}, "saddle": {"its_unstable_mode_moves_most": "O", "moving_O's_metals": "In at 2.03 Å (5 O), In at 2.05 Å (5 O), In at 2.47 Å (6 O)", "atoms_within_3.5_Å_of_the_moving_O_xyz": "O 0.00 0.00 0.00; In 1.39 1.13 0.95; In 0.62 -1.02 -1.66; In -0.27 -1.49 1.95; O -0.43 0.53 2.57; O -2.28 -1.07 1.00; O -1.42 -1.91 -1.76; Ga -2.13 0.97 1.91; O -2.66 1.66 0.25; Zn -1.45 2.75 -0.65; O 2.58 -0.41 -1.94; Ga -2.88 -1.43 -0.75; O 0.90 -3.00 -1.12; In 3.16 -1.42 0.24", "imaginary_wavenumber_cm⁻¹": 117}, "end": {"trapped_electrons": {"of_the_highest_filled_level": "In with 4 O has 24% (and gains 0.81 e), In with 5 O has 10% (and gains 0.27 e)", "closest_of_those_metals": "In–In at 3.06 Å, against 3.61 in the perfect film"}, "metals_about_the_emptied_site": "In4"}, "end_over_the_start_eV": {"r²SCAN": -0.04, "HSE06": -0.13, "DD-PBE0": -0.11, "HISS": -0.08, "HSE06, relaxed": -0.13}, "barrier_eV": {"r²SCAN": 1.29, "HSE06": 1.28, "DD-PBE0": 1.32, "HISS": 1.42, "HSE06, relaxed": 1.27}, "barrier's_range_across_methods": {"eV": 0.15, "percent_of_their_mean": 11}, "repeats": [{"method": "Exact exchange with RPA correlation in our DFT code, on r²SCAN's orbitals, with a screening cutoff of 200 eV and at the same k-point and structures. The program warns of so coarse a mesh, but in one InGaZnO₄ cell a 2×2×2 one moved a level and two barriers by under 0.01 eV (about 1% of a barrier).", "barrier_eV": 1.28}], "zero-point_change_eV": -0.02, "rates": {"100 °C": {"prefactor_THz": 34.0, "log10_of_the_rate_per_second": {"r²SCAN": -3.9, "HSE06": -3.8, "DD-PBE0": -4.3, "HISS": -5.6, "HSE06, relaxed": -3.6}, "range_in_decades": 2.0}, "250 °C": {"prefactor_THz": 33.0, "log10_of_the_rate_per_second": {"r²SCAN": 1.1, "HSE06": 1.2, "DD-PBE0": 0.8, "HISS": -0.1, "HSE06, relaxed": 1.3}, "range_in_decades": 1.4}, "400 °C": {"prefactor_THz": 33.0, "log10_of_the_rate_per_second": {"r²SCAN": 3.9, "HSE06": 3.9, "DD-PBE0": 3.6, "HISS": 2.9, "HSE06, relaxed": 4.0}, "range_in_decades": 1.1}}}]}], "note_on_the_runs": "A run of rough relaxations has up to four, with the time of all and the steps of the longest.", "run_times": ["rough r²SCAN relaxations of a search, in our DFT code, 8 runs (170 atoms): 152 to 529 s each on 8 vCPUs (AMD EPYC).", "rough r²SCAN bands, with their saddles and descents, in our DFT code, 29 runs (170 atoms): 93 to 1,372 s each on 8 vCPUs (AMD EPYC).", "r²SCAN saddle search and single point, in our DFT code, 5 runs (170 atoms): 247 to 297 s each on 8 vCPUs (AMD EPYC).", "single points in HSE06, DD-PBE0, HISS, with the search for lower states, in our DFT code, 8 runs (170 atoms): 37 to 97 s each on one H200.", "HSE06 saddle search and single point, in our DFT code, 4 runs (170 atoms): 26 to 34 s each on one H200.", "r²SCAN relaxation and single point, in our DFT code, 4 runs (170 atoms): 201 to 254 s each on 8 vCPUs (AMD EPYC, Intel Xeon).", "HSE06 relaxation and single point, in our DFT code, 4 runs (170 atoms): 23 to 28 s each on one H200.", "the whole cell's rough r²SCAN force constants, by finite differences, in our DFT code, 6 runs (170 atoms): 165 to 188 s each on one H200.", "single point with r²SCAN, then the RPA, in our DFT code, 4 runs (170 atoms): 91 to 94 s each on one H200."]}